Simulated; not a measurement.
{"step": "Hf(NH3)CpCl2* → Hf(NH3)CpCl* + Cl*", "abbreviations": {"Cp": "cyclopentadienyl, C5H5"}, "face": "HfN(100)", "method": "r²SCAN+rVV10 single points in two plane-wave PAW programs, our DFT code and VASP 6.6.1 (at 600 eV, mostly on its GW or hard potentials, with real-space projectors and from a rough start in RPBE), on a saddle and the minima on its two sides, as rev-vdW-DF2 made them from a learned potential's path. They share the slab of 80 atoms, the k-mesh and the smearing. Both values are without spin, so that they can be compared. rev-vdW-DF2 found no moment at the saddle, though r²SCAN may have a lower, magnetic state. The minima needn't be the lowest states of the reactants and products, and a star marks what is adsorbed. This tests the programs, and says nothing of the functional's own error.", "bonded": {"before": "Hf to 4 Hf and 1 N; C to 1 Hf (×2); Cl to 1 Hf (×2)", "top": "Hf to 4 Hf and 1 N; C to 1 Hf (×2); Cl to 1 Hf; Cl to 2 Hf", "after": "Hf to 4 Hf and 1 N; C to 1 Hf; H to 1 Hf; Cl to 1 Hf (×2)"}, "top_above_the_minimum_before_it_eV": {"our DFT code": 0.24, "VASP": 0.251, "difference": "0.011 eV, 4.5% of their mean size"}, "top_above_the_minimum_after_it_eV": {"our DFT code": 0.488, "VASP": 0.484, "difference": "0.004 eV, 0.8% of their mean size"}, "run_times": ["r²SCAN+rVV10 single point on a slab in our DFT code, with a search for lower electronic states, 3 runs (97 atoms): 214 to 290 s each on 16 vCPUs (AMD EPYC, Intel Xeon)."]}